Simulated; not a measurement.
{"material": "amorphous Ge₁₂Sb₇Te₈₁", "family": "chalcogenide glasses", "design": {"Ge": 12, "As": 0, "Sb": 7, "Si": 0, "Ga": 0, "chalcogens": {"Te": 100}}, "nominal_atomic_percent": {"Ge": 12, "Sb": 7, "Te": 81.0}, "method": "One small cell of this glass, which a learned potential quenched from the melt. r²SCAN-D3 in the DFT code relaxed the atoms without spin, in a cell whose volume the potential had set, and HSE06 was run on the result. A gap lies between a cell's highest filled and lowest empty levels at Γ. The gap without tail states leaves about four orbitals per hundred atoms out of each band. The formation energy is from the elements' crystals, with no correction. The quench is many orders of magnitude faster than any real melt's, and the glass has no hydrogen or pores, so a deposited film may be denser or lighter. This composition may crystallise or unmix when it is really melted. In tests r²SCAN-D3 lowered the potential's resting cells by 20 to 75 meV/atom, so the potential's structures are approximate.", "check_against_measurements": "None of these values has been checked against measurements.", "atoms_in_the_cell": {"Ge": 10, "Sb": 6, "Te": 66}, "shows_crystalline_order": false, "formation_energy_ev_per_atom": 0.059, "r2scan_gap_ev": 0.282, "r2scan_gap_without_tail_states_ev": 0.896, "hse06_gap_ev": 0.409, "hse06_gap_without_tail_states_ev": 1.204, "relaxation": {"converged": true, "steps": 31, "energy_change_ev": -4.032, "largest_force_left_ev_per_angstrom": 0.033}, "structure_from_the_learned_potential": {"cubic_cell_side_angstrom": 14.286, "positions_angstrom": {"Ge": [[10.535, 10.812, 2.135], [5.797, 10.725, 10.51], [1.23, 4.866, 4.172], [12.921, 13.486, 0.603], [2.617, 8.105, 3.482], [9.397, 10.403, 11.369], [12.765, 13.763, 11.084], [5.4, 0.276, 1.06], [8.0, 13.557, 3.596], [6.347, 12.521, 12.155]], "Sb": [[9.81, 3.162, 11.206], [7.874, 7.137, 9.573], [11.727, 7.023, 3.604], [10.022, 9.967, 6.123], [13.453, 1.532, 4.935], [3.583, 8.488, 8.28]], "Te": [[1.804, 2.462, 4.967], [12.411, 3.834, 6.248], [11.199, 12.499, 6.91], [6.354, 3.132, 4.089], [9.109, 2.804, 3.748], [5.827, 8.988, 6.426], [12.996, 7.688, 13.107], [0.925, 5.374, 9.143], [6.588, 0.444, 10.725], [5.117, 8.173, 10.843], [12.964, 4.865, 12.996], [1.095, 13.848, 11.066], [0.623, 7.918, 1.796], [6.333, 6.275, 6.656], [7.325, 3.502, 0.411], [5.286, 13.555, 3.421], [8.03, 10.768, 9.131], [4.132, 2.583, 1.162], [14.119, 6.337, 5.888], [4.183, 0.688, 7.022], [1.741, 11.103, 11.367], [1.522, 7.906, 12.301], [14.016, 4.804, 1.991], [2.594, 11.626, 5.06], [4.29, 12.874, 13.707], [11.345, 13.426, 2.668], [7.425, 4.404, 10.277], [1.734, 2.072, 14.176], [13.106, 11.027, 13.917], [1.13, 13.928, 1.322], [7.762, 7.139, 2.316], [11.846, 4.949, 10.264], [10.297, 6.116, 7.832], [12.132, 0.91, 8.998], [4.376, 4.668, 11.8], [4.492, 9.743, 2.707], [3.629, 5.749, 3.683], [7.903, 0.739, 0.408], [0.853, 10.774, 1.622], [3.664, 11.684, 9.25], [9.292, 0.408, 9.82], [0.974, 2.42, 9.811], [12.532, 2.435, 2.41], [1.507, 9.031, 5.708], [11.656, 8.57, 8.096], [10.249, 7.674, 1.136], [6.076, 2.725, 6.823], [1.128, 13.226, 6.783], [8.532, 11.815, 13.412], [8.197, 10.855, 3.535], [10.044, 1.985, 6.213], [8.176, 13.809, 6.342], [9.374, 7.854, 11.925], [11.926, 11.197, 10.939], [6.094, 6.547, 0.041], [4.558, 8.904, 0.078], [0.681, 8.273, 9.545], [13.596, 11.274, 7.717], [3.695, 2.333, 10.44], [5.606, 12.538, 6.893], [3.55, 5.653, 7.892], [12.143, 9.799, 4.184], [1.931, 5.084, 13.084], [11.945, 0.861, 13.135], [9.213, 6.841, 5.104], [9.886, 4.284, 13.883]]}}, "structure_relaxed_by_dft": {"cubic_cell_side_angstrom": 14.286, "positions_angstrom": {"Ge": [[10.619, 10.686, 1.752], [5.71, 10.68, 10.57], [0.967, 4.913, 4.33], [13.058, 13.47, 0.509], [2.682, 8.024, 3.392], [9.463, 10.599, 11.374], [12.723, 13.745, 10.988], [5.528, 0.224, 1.044], [8.36, 13.692, 3.558], [6.246, 12.392, 12.272]], "Sb": [[9.318, 2.672, 11.443], [7.942, 7.259, 9.601], [11.705, 6.506, 3.864], [9.968, 9.862, 5.827], [13.076, 1.619, 4.971], [3.467, 8.578, 8.359]], "Te": [[1.449, 2.506, 5.091], [12.082, 3.923, 6.272], [11.239, 12.312, 6.761], [6.341, 3.288, 4.076], [9.067, 2.871, 3.674], [5.824, 9.069, 6.329], [12.63, 7.984, 12.56], [0.506, 5.511, 9.064], [6.173, 0.2, 10.71], [4.967, 8.217, 10.919], [12.617, 5.219, 12.496], [1.05, 13.904, 10.789], [0.728, 8.142, 1.635], [6.112, 6.321, 6.854], [7.566, 3.603, 0.979], [5.69, 13.686, 3.481], [7.985, 10.719, 9.186], [3.983, 2.236, 1.724], [14.068, 6.652, 5.938], [4.247, 0.618, 6.864], [1.757, 11.27, 11.33], [1.178, 8.05, 12.946], [13.783, 4.917, 2.053], [2.836, 11.641, 4.59], [4.279, 12.695, 13.907], [11.492, 13.137, 2.537], [7.606, 4.285, 9.805], [1.96, 2.139, 14.206], [13.86, 11.199, 13.805], [0.99, 14.232, 1.737], [8.021, 7.281, 2.423], [11.786, 3.166, 10.15], [10.214, 6.299, 8.076], [11.884, 0.68, 8.81], [5.173, 4.434, 11.786], [4.902, 9.284, 2.897], [3.36, 5.579, 3.675], [7.916, 0.98, 0.114], [1.217, 11.365, 1.882], [3.774, 11.812, 9.225], [8.796, 0.266, 9.888], [1.239, 3.513, 10.913], [12.287, 2.492, 2.361], [1.478, 9.119, 5.496], [11.666, 8.625, 7.828], [10.5, 6.972, 1.196], [6.036, 2.634, 6.788], [1.23, 13.115, 6.381], [8.533, 11.96, 13.419], [8.308, 11.005, 3.098], [9.757, 2.336, 6.4], [8.316, 13.728, 6.296], [9.3, 8.07, 12.086], [11.998, 11.168, 10.899], [5.248, 6.107, 0.332], [4.676, 8.837, 0.096], [0.887, 8.242, 9.888], [13.755, 11.458, 7.676], [3.692, 2.672, 10.093], [5.859, 12.48, 6.832], [3.498, 5.772, 7.841], [12.018, 9.496, 3.897], [2.879, 4.953, 13.394], [12.154, 0.955, 13.091], [8.944, 6.745, 5.062], [10.11, 4.535, 13.8]]}}, "run_times": ["a learned potential's quench at 0.5 K/ps in LAMMPS, 4 melts to a run, 4 runs (400 atoms): 3,941 to 5,256 s each on 4 vCPUs (AMD EPYC, Intel Xeon).", "a learned potential's quench of 6 small cells in LAMMPS (82 atoms): 263 s on 4 vCPUs (AMD EPYC).", "r²SCAN-D3 relaxation, 6 runs (78 to 83 atoms): 238 to 912 s each on 16 vCPUs (AMD EPYC, Intel Xeon).", "r²SCAN-D3 single point, 6 runs (78 to 83 atoms): 11 to 34 s each on 16 vCPUs (AMD EPYC, Intel Xeon).", "HSE06 single point, 6 runs (78 to 83 atoms): 42 to 105 s each on 16 vCPUs (AMD EPYC, Intel Xeon)."]}